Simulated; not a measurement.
{"property": "ideal strength in uniaxial strain", "host": "WC", "host_structure": "WC-type", "load": "uniaxial strain normal to (1 0 -1 0)", "series": ["Ideal strengths of WC-type WC", "The ideal strength of WC-type crystals in uniaxial strain normal to (1 0 -1 0)"], "definition": "The crystal is stretched along z, the normal to (1 0 -1 0), with that plane's lattice held, as in a film on a rigid substrate. Its atoms relax, and its planes may slide. The x axis is along [-1 2 -1 0]. The ideal strength is the first peak of the true stress against the engineering strain, along a path that keeps the cell's periodicity and the symmetry that the load leaves. It is an upper bound for a crystal with no defects, and real ones usually fail far below it.", "method": "r²SCAN, PBEsol and RPBE each relaxed the crystal and followed its own path, in VASP 6.6.1 (a patched build), in a cell of 2 atoms with 9,261 k-points and Methfessel–Paxton smearing of 0.2 eV. All values are from plane waves to 600 eV and the PAW datasets W_sv_GW and C_GW_new. Stresses were corrected for the basis's Pulay stress. An optimiser of ours relaxed whatever the load's symmetry leaves free, until what was left should change the stress by about 1% or 0.02 GPa, though a point, even the peak, can be some 6% high where the crystal is about to give way. The highest point was then nudged, within that symmetry, and relaxed again more tightly. A fall of under 2% or 0.12 GPa isn't counted as a peak. The peak is the highest calculated point, so its strain can be off by half a step, and its stress can be about 2% low. The runs had no spin, and at the highest stress a start from parallel moments found no lower state. r²SCAN's path was tested near its highest stress, and further back if it was unstable there. The test took the phonons by finite displacements (Phonopy), at the 16 wavevectors of a supercell of 32 atoms with 216 k-points, and long waves in every direction from the elastic constants under that stress. It misses instabilities at other wavevectors, and any that has healed by that strain. Wavevectors are in the conventional cell's reciprocal vectors. There is no spin–orbit coupling, zero-point motion or temperature.", "known_errors": "Values of this sort haven't been checked against measurements. In a sample of cases, a finer k-mesh with less smearing moved most peaks by under 1%, but several metals' by up to 7%. Where a curve pauses, the mesh can also decide whether that pause counts as the first peak, and so change the value severalfold. Single points in a second code, our DFT code, on the same structures gave most peak stresses within 2%, and all over 1 GPa within 6%. A metal's first slope is less certain than its peak. ", "peak_stress_GPa": {"r2SCAN": 75.8, "PBEsol": 76.7, "RPBE": 68.5}, "agreement": "The methods span 8.2 GPa, or 11% of their mean size.", "strain_at_the_peak_percent": {"r2SCAN": 21.0, "PBEsol": 21.0, "RPBE": 21.0}, "how_the_path_ends": {"r2SCAN, PBEsol and RPBE": "The stress passes through a smooth peak."}, "earlier_instability": "In r²SCAN no tested phonon or long wave is clearly unstable at a strain of 18.0%, where the stress is 98% of its highest.", "peak_stress_over_modulus_under_this_load_r2SCAN": 0.103, "unstrained_crystal": {"space_group": "P-6m2 (187)", "conventional_cell_to_which_the_indices_refer": {"r2SCAN": {"a_ang": 2.912, "c_ang": 2.836, "gamma": 120.0}, "PBEsol": {"a_ang": 2.899, "c_ang": 2.828, "gamma": 120.0}, "RPBE": {"a_ang": 2.933, "c_ang": 2.857, "gamma": 120.0}}, "modulus_under_this_load_from_the_elastic_constants_r2SCAN_GPa": 737, "the_same_from_a_parabola_through_the_path's_first_three_points_r2SCAN_GPa": 735, "structure_r2SCAN": {"cell_ang": [[-1.456, 0.0, 2.522], [2.912, 0.0, 0.0], [0.0, 2.836, 0.0]], "atoms_ang": ["W 0.000 0.000 0.000", "C 1.456 1.418 0.841"]}}, "path_r2SCAN": {"columns": ["strain_percent", "stress_GPa", "energy_meV_per_atom", "volume_change_percent", "the_W–C_bond_that_stretches_most_ang"], "rows": ["0.0 | 0.0 | 0.0 | 0.0 | 2.199", "1.2 | 8.57 | 3.4 | 1.2 | 2.212", "3.0 | 20.5 | 20.4 | 3.0 | 2.233", "6.0 | 37.3 | 77.2 | 6.0 | 2.27", "9.0 | 51.0 | 163.6 | 9.0 | 2.312", "12.0 | 61.7 | 273.9 | 12.0 | 2.36", "15.0 | 69.3 | 401.9 | 15.0 | 2.414", "18.0 | 74.1 | 542.1 | 18.0 | 2.476", "21.0 | 75.8 | 688.6 | 21.0 | 2.55", "24.0 | 74.7 | 835.7 | 24.0 | 2.634", "27.0 | 70.4 | 977.3 | 27.0 | 2.732"]}, "tests_of_stability_r2SCAN": {"columns": ["strain_percent", "lowest_phonon", "stiffness_of_the_softest_long_wave_GPa"], "rows": ["18.0 | 2.83 THz at q = (0.25, -0.5, 0.5) | 54.2"]}, "path_PBEsol_strain_percent_and_stress_GPa": "0.0 0.02; 1.2 8.53; 3.0 20.3; 6.0 37.1; 9.0 50.9; 12.0 61.8; 15.0 69.5; 18.0 74.6; 21.0 76.7; 24.0 75.9; 27.0 71.9", "path_RPBE_strain_percent_and_stress_GPa": "0.0 -0.01; 1.2 7.87; 3.0 18.8; 6.0 34.2; 9.0 46.6; 12.0 56.3; 15.0 63.1; 18.0 67.3; 21.0 68.5; 24.0 67.0", "at_the_highest_stress_r2SCAN": {"space_group": "Amm2 (38)", "stresses_xx_yy_zz_yz_xz_xy_GPa_tension_positive": [21.9, 16.6, 75.8, 0.0, 0.0, 0.0], "bonds_in_the_cell_with_their_lengths_unstrained_and_here_ang": ["2 W–C: 2.20 to 2.55", "4 W–C: 2.20 to 2.24"], "structure": {"cell_ang": [[-1.456, 0.0, 3.051], [2.912, 0.0, 0.0], [0.0, 2.836, 0.0]], "atoms_ang": ["W 0.000 0.000 0.043", "C 1.456 1.418 0.974"]}}, "run_times": ["r²SCAN relaxation of the crystal, in VASP (2 atoms): 256 s on 16 vCPUs (AMD EPYC).", "r²SCAN relaxations along the path, in VASP (2 atoms): 1,373 s on 16 vCPUs (AMD EPYC).", "r²SCAN single point at the peak, and a trial of moments, in VASP (2 atoms): 317 s on 16 vCPUs (AMD EPYC).", "r²SCAN phonons and stiffness of the unstrained crystal, in VASP (32 atoms): 1,684 s on 32 vCPUs (Intel Xeon).", "r²SCAN phonons and stiffness of the strained crystal, in VASP (32 atoms): 7,303 s on 32 vCPUs (AMD EPYC).", "PBEsol relaxation of the crystal, in VASP (2 atoms): 64 s on 16 vCPUs (AMD EPYC).", "PBEsol relaxations along the path, in VASP (2 atoms): 559 s on 16 vCPUs (AMD EPYC).", "RPBE relaxation of the crystal, in VASP (2 atoms): 47 s on 16 vCPUs (AMD EPYC).", "RPBE relaxations along the path, in VASP (2 atoms): 592 s on 16 vCPUs (AMD EPYC)."]}